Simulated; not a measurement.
{"formula": "LaBi2O4At", "space_group": "P4/mmm", "property": "orbital make-up of the electronic states", "method": {"name": "r²SCAN, with Löwdin's projections of the states", "program": "our DFT code", "known_error": "In our tests on 61 crystals, our DFT code and VASP agreed within 0.05 eV on a centre and 1 point on a share nine times in ten, but another choice of orbitals often changes a share by 10 to 60% of itself, and typically moves a centre by 0.1 eV, or by 0.3 for an early metal's d and 0.7 for a metal's p."}, "notes": ["Our DFT code projects the states on free atoms' orbitals, made orthogonal by Löwdin's method, and our own script averages over energy, so counts and shares are approximate.", "A shell's centre is the mean energy of the middle 80% of its filled states, over all its element's atoms, and its marks are the means around their 10% and 90% points. Its count includes its share of the bonds, so a formally empty shell has one too.", "What a shell has below the lowest energy that is counted, as in the 2s bands of N, O and F, is left out, so its count can be short.", "Energies are from the valence-band top, and states are counted down to −12 eV, or −17 for Bi 6s. A shell may have gaps between its marks, so its centre is a mean and needn't be a level. Weight in a distant band can pull a mark far out, and the centre too.", "The shares of the highest filled and the lowest empty state are means over any states that are degenerate with them. Those within 0.3 eV can differ, since a flatter band nearby can outweigh that state.", "The rest of the states lies in shells that aren't named, such as most elements' outer s, or in no orbital, as between the atoms. Most metals' empty p shells aren't projected on, so their neighbours' counts and shares take in part of that weight.", "The d shell of La is wide enough to take in part of the neighbours' states, so its weight in the filled states can be too high.", "The f shell of La is empty in the free atom, so its count is mixed in from other states, and its weight in the filled states depends much on the projection.", "These states are calculated without spin–orbit coupling, which would split At 6p and Bi 6p, and could mix or swap the make-up of the band edges.", "The remaining notes are on the crystal's structure and ground state.", "Nearly all the compounds of At from which the hull is built are copies of like elements' compounds, so a missing competing phase is likelier than usual.", "Spin–orbit coupling, left out unless a result names it, is strong in At. In our r²SCAN tests it raised four astatides' formation energies by 0.2 eV per At atom, lowered KAtF₄'s by as much, and narrowed the astatides' gaps by up to 0.9 eV.", "The ground state's two gaps alone don't show whether spin–orbit coupling has inverted the bands.", "With spin–orbit coupling a gap in r²SCAN is usually too narrow, unless the bands are inverted, so it needn't be nearer the real one than the gap without."], "values": {"filled_shells": {"La 5d": {"electrons_per_atom": 1.1, "centre_eV": -3.48, "lower_mark_eV": -5.2, "upper_mark_eV": -1.9}, "La 4f": {"electrons_per_atom": 0.2, "centre_eV": -2.28, "lower_mark_eV": -4.4, "upper_mark_eV": -1.4}, "Bi 6s": {"electrons_per_atom": 1.7, "centre_eV": -9.27, "lower_mark_eV": -10.9, "upper_mark_eV": -2.2}, "Bi 6p": {"electrons_per_atom": 1.5, "centre_eV": -4.03, "lower_mark_eV": -5.0, "upper_mark_eV": -2.1}, "O 2p": {"electrons_per_atom": 4.9, "centre_eV": -2.9, "lower_mark_eV": -5.2, "upper_mark_eV": -1.6}, "At 6p": {"electrons_per_atom": 5.4, "centre_eV": -1.59, "lower_mark_eV": -3.6, "upper_mark_eV": -0.5}}, "shares_within_0.3_eV_of_the_valence_band_top_percent": {"At 6p": 95, "O 2p": 2, "Bi 6p": 1, "the rest": 1}, "shares_within_0.3_eV_of_the_conduction_band_bottom_percent": {"Bi 6p": 76, "At 6p": 5, "O 2p": 4, "La 5d": 2, "Bi 6s": 1, "the rest": 13}, "shares_of_the_highest_filled_state_percent": {"At 6p": 99, "O 2p": 1, "the rest": 1}, "shares_of_the_lowest_empty_state_percent": {"Bi 6p": 81, "O 2p": 3, "La 5d": 2, "Bi 6s": 1, "the rest": 13}}, "structure": {"cell": {"a": 4.023, "c": 9.943}, "sites": [["La", "1a", 0, 0, 0], ["Bi", "2h", 0.5, 0.5, 0.2558], ["O", "4i", 0, 0.5, 0.1511], ["At", "1b", 0, 0, 0.5]], "relaxed_in": "r²SCAN", "starting_structure": "a guess, made by putting other elements into another crystal's structure, with its cell estimated from like compounds, by learned potentials and a fit to DFT's volumes"}, "ground_state": {"method": "r²SCAN", "program": "our DFT code", "energy_above_hull_meV_per_atom": 0, "magnetic_order": "none"}, "notes_on_the_results": {"notes": ["The remaining notes are on the crystal's structure and ground state.", "At its size, the gap in r²SCAN is typically 20 to 40% too narrow, by our tests, and can be under half the real one."]}, "run_times": {"this_property": ["Our DFT code, r²SCAN single point with density of states (8 atoms, 147 k-points, 1,176-point k-mesh for the density of states): 17 s on 16 vCPUs (Intel Xeon)."]}}